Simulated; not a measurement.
{"material": "amorphous Si₅₆La₂₇Al₁₇ oxynitride with 30% N", "family": "silicate, aluminate and oxynitride glasses", "design": {"Al": 17, "Mg": 0, "Sr": 0, "La": 27, "Y": 0, "Sc": 0, "Ta": 0, "Ti": 0, "nitrogen": 30}, "nominal_atomic_percent": {"Si": 21.98, "La": 10.6, "Al": 6.67, "O": 42.53, "N": 18.23}, "method": "One small cell of this glass, which a learned potential quenched from the melt. r²SCAN in the DFT code relaxed the atoms without spin, in a cell whose volume the potential had set, and HSE06 was run on the result. A gap lies between a cell's highest filled and lowest empty levels at Γ, so tail and defect states count. The formation energy is from the elements' crystals and O₂ and N₂ molecules, with no correction. The quench is many orders of magnitude faster than any real melt's, and the glass has no hydrogen or pores, so a deposited film may be denser or lighter. This composition may crystallise, unmix or lose nitrogen when it is really melted.", "check_against_measurements": "None of these values has been checked against measurements.", "atoms_in_the_cell": {"Al": 5, "La": 8, "N": 15, "O": 33, "Si": 18}, "shows_crystalline_order": false, "formation_energy_ev_per_atom": -2.563, "r2scan_gap_ev": 3.109, "hse06_gap_ev": 4.171, "relaxation": {"converged": true, "steps": 7, "energy_change_ev": -0.112, "largest_force_left_ev_per_angstrom": 0.039}, "structure_from_the_learned_potential": {"cubic_cell_side_angstrom": 10.221, "positions_angstrom": {"Al": [[8.317, 3.491, 8.033], [3.476, 8.549, 0.623], [9.558, 8.478, 7.809], [3.403, 1.593, 7.374], [5.809, 2.589, 5.881]], "La": [[4.436, 9.264, 5.412], [6.128, 5.523, 0.732], [1.386, 1.267, 9.893], [5.358, 1.411, 2.551], [8.326, 3.989, 3.827], [0.352, 5.421, 6.558], [4.703, 5.558, 4.509], [10.128, 5.429, 0.347]], "N": [[4.558, 7.234, 0.023], [2.196, 3.739, 0.343], [8.911, 10.173, 7.846], [2.402, 5.495, 2.713], [6.543, 3.524, 8.872], [8.86, 5.125, 8.653], [2.537, 3.06, 3.114], [8.843, 7.632, 9.337], [8.567, 7.238, 6.742], [6.928, 0.858, 9.863], [3.842, 7.92, 7.502], [6.903, 1.674, 7.102], [6.254, 6.249, 8.332], [7.211, 8.706, 1.191], [8.11, 7.722, 3.904]], "O": [[1.022, 8.137, 7.507], [3.53, 0.561, 3.598], [9.733, 9.704, 3.246], [4.342, 1.658, 5.936], [6.174, 2.927, 4.204], [9.403, 10.057, 0.204], [2.553, 4.8, 5.374], [8.292, 4.956, 1.652], [8.936, 2.008, 2.951], [2.347, 9.167, 9.588], [9.209, 2.256, 9.138], [4.722, 9.903, 0.81], [5.503, 4.253, 6.463], [2.305, 2.82, 8.03], [3.33, 7.49, 4.322], [4.646, 3.992, 1.747], [8.754, 3.85, 6.331], [6.059, 8.863, 8.81], [4.559, 1.551, 8.705], [9.669, 7.717, 1.639], [0.731, 7.362, 3.863], [1.745, 0.922, 1.736], [6.004, 7.171, 5.483], [8.823, 0.932, 5.297], [2.536, 0.073, 7.284], [0.293, 4.469, 4.226], [1.518, 5.313, 8.55], [5.936, 9.444, 3.436], [2.402, 8.155, 1.916], [7.077, 9.387, 5.97], [4.118, 4.689, 8.703], [5.889, 6.774, 2.726], [0.986, 1.268, 4.308]], "Si": [[6.145, 9.555, 0.063], [7.482, 7.818, 5.548], [7.947, 0.443, 6.552], [1.864, 4.37, 3.983], [2.465, 8.779, 7.975], [9.654, 0.949, 3.906], [6.736, 8.17, 2.816], [8.006, 6.512, 8.26], [3.007, 4.081, 1.783], [8.779, 8.532, 0.521], [8.566, 0.758, 9.302], [5.024, 7.542, 8.665], [6.133, 1.871, 8.677], [9.641, 8.115, 3.256], [2.187, 1.384, 3.21], [5.605, 4.666, 8.037], [2.251, 7.178, 3.157], [2.587, 4.177, 8.966]]}}, "structure_relaxed_by_dft": {"cubic_cell_side_angstrom": 10.221, "positions_angstrom": {"Al": [[8.301, 3.48, 8.004], [3.466, 8.522, 0.616], [9.555, 8.476, 7.817], [3.383, 1.59, 7.382], [5.805, 2.573, 5.859]], "La": [[4.444, 9.295, 5.441], [6.126, 5.528, 0.735], [1.391, 1.263, 9.915], [5.353, 1.412, 2.52], [8.35, 3.952, 3.806], [0.332, 5.417, 6.571], [4.676, 5.602, 4.545], [10.105, 5.433, 0.327]], "N": [[4.495, 7.175, 0.005], [2.206, 3.726, 0.366], [8.913, 10.173, 7.835], [2.465, 5.505, 2.753], [6.533, 3.524, 8.878], [8.852, 5.123, 8.631], [2.578, 3.076, 3.156], [8.81, 7.63, 9.333], [8.55, 7.257, 6.743], [6.921, 0.849, 9.852], [3.824, 7.933, 7.49], [6.916, 1.694, 7.099], [6.233, 6.239, 8.312], [7.184, 8.693, 1.172], [8.103, 7.772, 3.891]], "O": [[1.012, 8.129, 7.523], [3.548, 0.56, 3.617], [9.803, 9.708, 3.269], [4.346, 1.64, 5.96], [6.207, 2.837, 4.182], [9.393, 10.056, 0.196], [2.55, 4.801, 5.418], [8.298, 4.969, 1.662], [9.054, 2.003, 2.917], [2.346, 9.183, 9.584], [9.206, 2.256, 9.145], [4.719, 9.88, 0.8], [5.506, 4.242, 6.442], [2.272, 2.785, 8.07], [3.305, 7.524, 4.339], [4.66, 3.967, 1.742], [8.774, 3.842, 6.316], [6.011, 8.847, 8.797], [4.546, 1.537, 8.707], [9.666, 7.743, 1.632], [0.722, 7.344, 3.848], [1.796, 0.955, 1.755], [6.018, 7.208, 5.487], [8.84, 0.963, 5.284], [2.52, 0.068, 7.271], [0.304, 4.488, 4.223], [1.495, 5.268, 8.562], [5.941, 9.471, 3.435], [2.39, 8.159, 1.915], [7.089, 9.419, 5.948], [4.098, 4.646, 8.67], [5.876, 6.797, 2.739], [1.036, 1.268, 4.348]], "Si": [[6.126, 9.546, 0.035], [7.492, 7.851, 5.537], [7.957, 0.469, 6.539], [1.881, 4.387, 4.007], [2.453, 8.784, 7.975], [9.713, 0.955, 3.924], [6.714, 8.189, 2.811], [7.981, 6.504, 8.251], [3.025, 4.088, 1.797], [8.757, 8.532, 0.517], [8.563, 0.759, 9.295], [4.986, 7.511, 8.655], [6.117, 1.871, 8.671], [9.65, 8.123, 3.246], [2.219, 1.406, 3.241], [5.588, 4.646, 8.025], [2.251, 7.19, 3.156], [2.575, 4.154, 8.976]]}}, "run_times": ["a learned potential's quench at 7 K/ps in LAMMPS, 4 melts to a run, 4 runs (400 atoms): 4,439 to 5,002 s each on 4 vCPUs (AMD EPYC).", "a learned potential's quench of 6 small cells in LAMMPS (79 atoms): 218 s on 4 vCPUs (AMD EPYC).", "r²SCAN relaxation, 6 runs (79 atoms): 48 to 125 s each on 16 vCPUs (Intel Xeon).", "r²SCAN single point, 6 runs (79 atoms): 10 to 25 s each on 16 vCPUs (Intel Xeon).", "HSE06 single point, 6 runs (79 atoms): 18 to 32 s each on 16 vCPUs (Intel Xeon)."]}